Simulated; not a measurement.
{"formula": "Ba7CaIr2O12", "space_group": "R32", "property": "surface energy and band edges", "of": {"face": "(0 1 -1 2)", "terminations": ["O, with Ba3Ca at 0.62 Å beneath it as cut", "O, with O at 0.47 Å, O at 0.63 Å and 2 Ba at 0.96 Å beneath it as cut"]}, "method": {"name": "r²SCAN on a slab, with HSE06 for the band edges that are marked so", "program": "dft", "known_error": "We haven't tested such a face's values against measurement."}, "notes": ["The slab was started in the crystal's magnetic order, and no other was tried at the face.", "The surface stress is rough: in our test on one face of a metal, it went from 0.8 to 1.9 N/m with the mesh and the thickness.", "The moments are sizes, for each element's outermost atoms, however deep those lie. Each is within a sphere whose radius is about 0.4 of its atom's shortest bond, so a change in that bond at the face changes the value by that alone.", "The cut breaks 20.4 Ba–O (2.57 to 2.92 Å), 2.7 Ca–O (2.39 Å) and 1.4 Ir–O (2.10 Å) bonds per nm², for the two new faces together.", "The slab's two sides differ, so its energy and stress are their means, and any pair of numbers is in the order of the terminations.", "The slab's atoms weren't shaken in DFT, so any distortion that orders the orbitals at the face may have been missed. In our tests with a U on six faces whose ions have a choice of orbitals, shaking lowered two surface energies, by 12 and 23%.", "The slab is bare and stoichiometric. A learned potential (PET-OMat) chose its cut and starting positions, from which r²SCAN relaxed it, with its middle held. A reconstruction may have been missed.", "The remaining notes are on the crystal's structure and ground state.", "The ground state's two gaps alone don't show whether spin–orbit coupling has inverted the bands.", "The magnetic orders were compared without spin–orbit coupling, which is strong on Ir, and can change which is lowest.", "r²SCAN can choose the wrong magnetic order, or give one to a crystal that really has none."], "caution": "Some of these results are doubtful; see the notes after them.", "structure": {"cell": {"a": 10.262, "c": 12.195}, "sites": [["Ba", "3a", 0, 0, 0], ["Ba", "9d", 0.3645, 0, 0], ["Ba", "9e", 0.6385, 0, 0.5], ["Ca", "3b", 0, 0, 0.5], ["Ir", "6c", 0, 0, 0.2583], ["O", "18f", 0.0202, 0.1739, 0.1599], ["O", "18f", 0.0192, 0.8495, 0.6406]], "relaxed_in": "r²SCAN", "starting_structure": "a guess, made by putting other elements into another crystal's structure, and relaxing or resizing it with learned potentials", "slab": {"atoms": 88, "thickness_A": 20.1, "surface_cell": {"a": 7.16, "b": 10.28, "gamma": 90.2}}}, "values": {"mean_surface_energy_J_per_m2": 1.08, "ionisation_energy_eV": null, "electron_affinity_eV": null, "mean_tensile_surface_stress_averaged_over_directions_N_per_m": 0.4, "outer_atoms_move_out_from_slab_middle_A": [{"O": -0.38}, {"O": -0.23}], "moment_within_spheres_of_topmost_atoms_μB": [{"Ir": 0.22}, {"Ir": 0.46}], "their_moment_within_spheres_in_the_crystal_μB": [{"Ir": 0.47}, {"Ir": 0.47}]}, "ground_state": {"method": "r²SCAN", "program": "dft", "energy_above_hull_meV_per_atom": 8, "magnetic_order": "ferromagnetic", "kind_of_order_is_decided_in_this_method": false}, "notes_on_the_results": {"notes": ["Once relaxed, the slab seems to have an electric field inside, which tilts its levels from one face to the other. So its levels are unreliable, and aren't given as values.", "The slab has no gap. That may be because its faces have states of their own or charge passes between them, but also because its d or f electrons have filled other orbitals than in the crystal, so all its values are doubtful.", "The values leave out spin–orbit coupling, which takes the crystal's gap from 0.14 to 0.09 eV, and can move both band edges. If it inverts the bands, the real face may have states that cross the gap.", "Another cut of this face gives 1.09 J/m², as the mean of its two sides.", "The remaining notes are on the crystal's structure and ground state.", "The magnetic order is undecided, since the lowest states are too close to rank with confidence.", "The gap depends on the order: in r²SCAN and on the same k-points, another state, with opposed spins and no net moment, has a gap that is 0.19 eV wider.", "A distortion to a lower symmetry strains the crystal by up to 0.6% and shifts atoms by up to 0.04 Å, which is averaged out in the structure that is given.", "Without a U, the gap in r²SCAN of a compound with moments on an open d shell can be several times too narrow."]}, "run_times": {"this_property": ["The learned potential PET-OMat, first guess at the structure, which DFT may not use (22 atoms): 11 s on 4 vCPUs (AMD EPYC).", "The learned potential PET-OMat, screening and relaxations of candidate slabs, 4 runs: from 74 s (at most 96 atoms, 1 face) to 6.5 min (at most 96 atoms, 10 faces) on 16 vCPUs, summing to 13 min.", "r²SCAN single point, 22 runs (spin-polarised): from 13 s (22 atoms, 80 k-points) to 33 min (88 atoms, 48 k-points, cell with vacuum) on 16 vCPUs, summing to 3.0 h.", "r²SCAN relaxation in a fixed cell, 10 runs (spin-polarised, cell with vacuum): from 68 s (44 atoms, 12 k-points, 6 steps) to 21 min (88 atoms, 24 k-points, 7 steps) on 16 vCPUs, summing to 89 min.", "r²SCAN single point with band energies, 4 runs (spin-polarised): from 35 s (22 atoms, 48 k-points, bands at 1 k-point) to 16 min (88 atoms, 48 k-points, bands at 17 k-points, cell with vacuum) on 16 vCPUs, summing to 28 min.", "r²SCAN single point with band energies (22 atoms, 16 k-points, bands at 1 k-point, spin-polarised): 37 s on 4 vCPUs (Intel Xeon).", "HSE06 single point with band energies (22 atoms, 16 k-points, bands at 3 k-points, spin-polarised): 2.4 min on 16 vCPUs (AMD EPYC).", "HSE06 single point, 4 runs (spin-polarised, cell with vacuum): from 8.5 min (44 atoms, 9 k-points) to 23 min (66 atoms, 6 k-points) on 16 vCPUs (Intel Xeon), summing to 60 min.", "Together these used 99 vCPU-hours.", "These runs were for 4 cuts of its faces together."]}}